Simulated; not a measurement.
{"formula": "Sr8Sb5At", "space_group": "I-4", "property": "orbital make-up of the electronic states", "method": {"name": "r²SCAN+rVV10, with Löwdin's projections of the states", "program": "our DFT code", "known_error": "In our tests on 61 crystals, our DFT code and VASP agreed within 0.05 eV on a centre and 1 point on a share nine times in ten, but another choice of orbitals often changes a share by 10 to 60% of itself, and typically moves a centre by 0.1 eV, or by 0.3 for an early metal's d and 0.7 for a metal's p."}, "notes": ["Our DFT code projects the states on free atoms' orbitals, made orthogonal by Löwdin's method, and our own script averages over energy, so counts and shares are approximate.", "A shell's centre is the mean energy of the middle 80% of its filled states, over all its element's atoms, and its marks are the means around their 10% and 90% points. Its count includes its share of the bonds, so a formally empty shell has one too.", "Energies are from the valence-band top, and states are counted down to −17 eV. A shell may have gaps between its marks, so its centre is a mean and needn't be a level. Weight in a distant band can pull a mark far out, and the centre too.", "The shares of the highest filled and the lowest empty state are means over any states that are degenerate with them. Those within 0.3 eV can differ, since a flatter band nearby can outweigh that state.", "The rest of the states lies in shells that aren't named, such as most elements' outer s, or in no orbital, as between the atoms. Most metals' empty p shells aren't projected on, so their neighbours' counts and shares take in part of that weight.", "The empty d shell of Sr is projected on for the shares, and not for the counts.", "The d shell of Sr is wide enough to take in part of the neighbours' states, so its weight in the filled states can be too high.", "These states are calculated without spin–orbit coupling, which would split At 6p and Sb 5p.", "The remaining notes are on the crystal's structure and ground state.", "Nearly all the compounds of At from which the hull is built are copies of like elements' compounds, so a missing competing phase is likelier than usual.", "Spin–orbit coupling, left out unless a result names it, is strong in At. In our r²SCAN tests it raised four astatides' formation energies by 0.2 eV per At atom, lowered KAtF₄'s by as much, and narrowed the astatides' gaps by up to 0.9 eV.", "The gap in r²SCAN+rVV10 is typically 20 to 30% too narrow, by our tests.", "With spin–orbit coupling a gap in r²SCAN+rVV10 is usually too narrow, so it needn't be nearer the real one than the gap without."], "values": {"filled_shells": {"Sb 5s": {"electrons_per_atom": 1.8, "centre_eV": -8.09, "lower_mark_eV": -8.4, "upper_mark_eV": -7.6}, "Sb 5p": {"electrons_per_atom": 5.0, "centre_eV": -1.21, "lower_mark_eV": -2.2, "upper_mark_eV": -0.5}, "At 6p": {"electrons_per_atom": 5.6, "centre_eV": -4.39, "lower_mark_eV": null, "upper_mark_eV": -3.5}}, "shares_within_0.3_eV_of_the_valence_band_top_percent": {"Sb 5p": 74, "Sr 4d": 22, "At 6p": 1, "the rest": 3}, "shares_within_0.3_eV_of_the_conduction_band_bottom_percent": {"Sr 4d": 81, "Sb 5p": 3, "Sb 5s": 1, "the rest": 15}, "shares_of_the_highest_filled_state_percent": {"Sb 5p": 79, "Sr 4d": 15, "At 6p": 3, "the rest": 3}, "shares_of_the_lowest_empty_state_percent": {"Sr 4d": 64, "Sb 5s": 7, "the rest": 28}}, "structure": {"cell": {"a": 10.033, "c": 9.988}, "sites": [["Sr", "8g", 0.0739, 0.3137, 0.9325], ["Sr", "8g", 0.0764, 0.1634, 0.303], ["Sb", "2a", 0, 0, 0], ["Sb", "8g", 0.1327, 0.2488, 0.6181], ["At", "2c", 0, 0.5, 0.25]], "relaxed_in": "r²SCAN+rVV10", "starting_structure": "a guess, made by putting other elements into another crystal's structure, with its cell estimated from like compounds, by learned potentials and a fit to DFT's volumes"}, "ground_state": {"method": "r²SCAN+rVV10", "program": "our DFT code", "energy_above_hull_meV_per_atom": 0, "magnetic_order": "none"}, "notes_on_the_results": {"notes": ["Part of At 6p lies far down, among the s bands, which pull its lower mark down to −4.5 eV, so that isn't given as a value."]}, "run_times": {"this_property": ["Our DFT code, r²SCAN+rVV10 single point with density of states, 2 runs (14 atoms, 4×4×4 k-mesh, 8×8×8 k-mesh for the density of states): 95 s to 2.0 min each on 16 vCPUs (Intel Xeon).", "Of these, the runs added for the analysis of the shells (methods run: r²SCAN+rVV10) used 25 vCPU-minutes.", "Of these, the runs added for the analysis of the band edges (methods run: r²SCAN+rVV10) used 33 vCPU-minutes.", "A calculation may also rest on runs that weren't added for it."]}}